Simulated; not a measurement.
{"formula": "LaPt3Sb", "space_group": "I4mm", "property": "orbital make-up of the electronic states", "method": {"name": "r²SCAN, with Löwdin's projections of the states", "program": "our DFT code", "known_error": "In our tests on 61 crystals, our DFT code and VASP agreed within 0.05 eV on a centre and 1 point on a share nine times in ten, but another choice of orbitals often changes a share by 10 to 60% of itself, and typically moves a centre by 0.1 eV, or by 0.3 for an early metal's d and 0.7 for a metal's p."}, "notes": ["Our DFT code projects the states on free atoms' orbitals, made orthogonal by Löwdin's method, and our own script averages over energy, so counts and shares are approximate.", "A shell's centre is the mean energy of the middle 80% of its filled states, over all its element's atoms, and its marks are the means around their 10% and 90% points. Its count includes its share of the bonds, so a formally empty shell has one too.", "Energies are from the Fermi level, and states are counted down to −12 eV, or −17 for La 5d, Sb 5s and Sb 5p. A shell may have gaps between its marks, so its centre is a mean and needn't be a level. Weight in a distant band can pull a mark far out, and the centre too.", "Densities of states are of both spins, and are converged to about 5%, except beside narrow peaks and in dips. Those at the Fermi level are averaged over about 0.1 eV, so beside a steep edge they take in its tail.", "The rest of the states lies in shells that aren't named, such as most elements' outer s, or in no orbital, as between the atoms. Most metals' empty p shells aren't projected on, so their neighbours' counts and shares take in part of that weight.", "The d shell of La is wide enough to take in part of the neighbours' states, so its weight in the filled states and at the Fermi level can be too high.", "The f shell of La is empty in the free atom, so its count is mixed in from other states, and its weight in the filled states and at the Fermi level depends much on the projection.", "These states are calculated without spin–orbit coupling, which would split Pt 5d and Sb 5p."], "caution": "The crystal's structure or ground state is in some doubt; see the notes after the results.", "values": {"filled_shells": {"La 5d": {"electrons_per_atom": 2.1, "centre_eV": -3.12, "lower_mark_eV": -6.9, "upper_mark_eV": -0.5}, "La 4f": {"electrons_per_atom": 0.2, "centre_eV": -2.13, "lower_mark_eV": -5.0, "upper_mark_eV": -0.2}, "Pt 5d": {"electrons_per_atom": 9.0, "centre_eV": -3.49, "lower_mark_eV": -5.4, "upper_mark_eV": -1.6}, "Sb 5s": {"electrons_per_atom": 1.5, "centre_eV": -10.66, "lower_mark_eV": -11.6, "upper_mark_eV": -3.8}, "Sb 5p": {"electrons_per_atom": 3.3, "centre_eV": -4.54, "lower_mark_eV": -6.6, "upper_mark_eV": -0.8}}, "states_at_the_fermi_level_per_eV_per_atom": 0.52, "mean_states_per_eV_per_atom_in_ranges_from_the_fermi_level": {"−1.5 to 0 eV": 0.54, "−0.3 to 0 eV": 0.48, "0 to 0.3 eV": 0.51, "0 to 1.5 eV": 0.53}, "shares_at_the_fermi_level_percent": {"Pt 5d": 44, "Sb 5p": 21, "La 5d": 15, "La 4f": 4, "Sb 5s": 2, "the rest": 15}, "states_at_the_fermi_level_per_eV_per_atom_of_its_element": {"La 5d": 0.39, "La 4f": 0.096, "Pt 5d": 0.38, "Sb 5s": 0.04, "Sb 5p": 0.54}}, "structure": {"cell": {"a": 4.22, "c": 11.795}, "sites": [["La", "2a", 0, 0, 0], ["Pt", "2a", 0, 0, 0.4294], ["Pt", "4b", 0, 0.5, 0.2773], ["Sb", "2a", 0, 0, 0.6461]], "relaxed_in": "r²SCAN", "starting_structure": "a guess, made by putting other elements into a known structure and scaling its cell"}, "ground_state": {"method": "r²SCAN", "program": "our DFT code", "energy_above_hull_meV_per_atom": 78, "magnetic_order": "none"}, "notes_on_the_results": {"notes": ["Within 1.5 eV of the Fermi level the density of states, per eV and atom and averaged over about 0.1 eV, is highest (0.87) at −1.45 eV. Within 1.5 eV of the Fermi level it is lowest (0.40) at −1.05 eV.", "The remaining notes are on the crystal's structure and ground state.", "The crystal's relaxation moved far from the starting structure."]}, "run_times": {"this_property": ["Our DFT code, r²SCAN single point with density of states (5 atoms, 9×9×9 k-mesh, 17×17×17 k-mesh for the density of states): 23 s on 16 vCPUs (AMD EPYC)."]}}